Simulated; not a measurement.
{"formula": "TiNi2Pt", "space_group": "Cmcm", "property": "Bader charges", "method": {"name": "r²SCAN, with Bader's analysis of the density", "program": "our DFT code", "known_error": "In our tests on over 100 crystals, our DFT code's and VASP's mean charges of an element differed by 0.01 e in the median, and by about 0.3 e at most, in perchlorates, where our DFT code's match a calculation with all the electrons."}, "notes": ["A Bader charge is not an oxidation state: in a salt it's usually smaller, and in an alloy it also counts how the atoms share the space.", "Our own script averages the atoms' charges, and gives any maximum of the density on a bond between two like atoms of a non-metal or metalloid to those atoms.", "Electrons between the atoms, as in an electride, count as an atom's unless the density has a maximum there.", "The values leave out spin–orbit coupling."], "structure": {"cell": {"a": 5.278, "b": 9.038, "c": 4.248}, "sites": [["Ti", "4c", 0, 0.1609, 0.25], ["Ni", "8g", 0.2492, 0.9213, 0.25], ["Pt", "4c", 0, 0.6639, 0.25]], "relaxed_in": "r²SCAN", "starting_structure": "a guess, made by putting other elements into another crystal's structure, and relaxing or resizing it with learned potentials"}, "values": {"mean_charges_e": {"Ti": 1.56, "Ni": -0.21, "Pt": -1.14}, "mean_basin_volumes_Å3": {"Ti": 8.8, "Ni": 11.6, "Pt": 18.6}}, "ground_state": {"method": "r²SCAN", "program": "our DFT code", "energy_above_hull_meV_per_atom": 0, "magnetic_order": "none"}, "run_times": {"this_property": ["Our DFT code, r²SCAN single point with Bader charges (8 atoms, 864 k-points): 37 s on 4 vCPUs (AMD EPYC)."]}}